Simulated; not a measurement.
{"capacitor": "A film of monoclinic (P2₁/c) ZrO₂ (001), 8 cation planes thick, at the polar bulk's lattice, between Si-ended CoSi₂(001) electrodes", "model": "It's a periodic stack at 0 K, which starts as one domain with abrupt, coherent interfaces, though the search may move their outermost anions. One slab of the electrode joins the film's top to the next image's bottom, which shorts the capacitor. The cell's area is 26.7 Å², each plane has 2 of the film's cations, and the electrodes are strained onto it. Below, the bulk is a crystal that is held at the film's lattice in the plane, and relaxed across it. Unless a change is named, the film starts stoichiometric, with each face ending in half of a plane of O, one for each outermost cation. Its twofold axis lies in the plane, along the polar bulk's long axis, and is listed first. Polarisation is counted from the cubic fluorite's, with every O kept between its two planes of cations.", "method": "Plane-wave PAW DFT in VASP 6.6.1 at 520 eV, with 6 irreducible k-points, Gaussian smearing of 0.15 eV and no spin. For each face the learned potential PET-MAD proposed structures, from a basin-hopping search of the registry and the outermost atoms' places, at one orientation of the electrode. Where it found several low ones, they were ranked by three DFT steps each, in a film of 6 cation planes whose middle was held as in the bulk. The whole stack's atoms and its third cell vector were then relaxed in r²SCAN+rVV10, with PET-MAD proposing the steps. Every other method is a single point on that structure. A barrier is the distance from the Fermi level to the film's band edge, extrapolated to its outermost cations along the straight line of the electrostatic potential at its middle's atoms, whose slope is the field. In a polar (001) fluorite that line is fitted with a tail from each face, which falls to 31% a plane, so its field is the one that the middle would have without the faces' distortions. r²SCAN+rVV10's edges are those of a crystal that repeats the film's middle, on a Γ-centred mesh and without spin–orbit coupling. Each other method's edges are those, moved by its difference from r²SCAN+rVV10 in the bulk. r²SCAN+rVV10, PBEsol, LDA and RPBE, whose gaps are too small, are each self-consistent in the whole stack, as is TASK, whose gap is wider. The values with HSE06's edges keep r²SCAN+rVV10's potential and Fermi level in the stack. The polarisation is the Berry phase of the crystal that repeats the middle, and the displacement field adds the electrons' response to the film's field, by PBEsol's optical permittivity. A layer's offset is null where it lacks a fifth or more of the bulk's anions. A contact is a pair within 1.2 times the sum of its covalent radii, and isn't a bond where anions lie between two metals.", "known_errors": "These ideal interfaces miss our marks against measured ones, which are rough, oxidised and full of defects. Our 52 barriers with HSE06's edges are a mean of 0.6 eV (28%) off, counting three that we couldn't calculate as wholly wrong, and their changes between electrodes 0.47 eV (94%), with 71% of signs right. In GaN the Fermi level always came out too near the valence band, by up to 1.2 eV. In our own tests, HSE06 in the whole stack differed from its edges alone by a mean of 0.15 eV, and by up to 0.7 (25%). An electrode twice as thick moved two stacks' barriers by up to 0.07 eV (3%), and Quantum ESPRESSO matched VASP's PBEsol barriers to a mean of 0.01 eV (under 1%). These energies have no measured values to be checked against. Faces of nearly the same energy can have very different barriers, and the search can miss a lower one. Between HfO₂, Hf₀.₅Zr₀.₅O₂ and ZrO₂ on one electrode, beyond the usual shift between those films, 30% of the barriers differed by over 0.25 eV (14% of their mean), and the worst by 2.5 eV, which can reverse the change on switching. So such a difference may come from the face that was found, and not from the film or electrode.", "numerical_checks": "The relaxation took 5 DFT points, and left a largest force of 0.025 eV/Å. A single point with spin ended with no moment over 0.05 µB. A finer k-mesh moves PBEsol's barriers by up to 0.024 eV (0.6% of its gap), and the voltage across the film from 0.001 to 0.002 V.", "the_film's_bulk": {"lattice": "held at the film's in the plane", "atoms_in_its_cell": 12, "that_cell's_r²SCAN+rVV10_edges_A": [5.269, 5.059, 5.269], "angles_deg": [98.5, 90.0, 90.0], "gaps_eV": {"r²SCAN+rVV10": 4.23, "PBEsol": 3.68, "LDA": 3.64, "RPBE": 3.8, "TASK": 5.0, "HSE06": 5.33}, "the_polar_phase's_r²SCAN+rVV10_polarisation_across_the_film_uC_per_cm2": 54.3, "its_PBEsol_optical_permittivity": 5.43}, "the_electrodes": {"crystal": "fluorite-type CoSi₂", "face": "Si-ended CoSi₂(001)", "r²SCAN+rVV10_bulk_a_b_c_A": [5.307, 5.307, 5.307], "principal_strains_to_fit_the_film_percent": [-0.7, -4.7], "atomic_planes": 7, "atoms_in_its_first_plane": {"Si": 4}}, "against_the_polar_film": {"about": "Both capacitors have the same atoms and the polar bulk's lattice in the plane, and each has its own lowest interfaces.", "this_film": "It stays monoclinic.", "the_polar_film": "It stays polar, with 102% of the bulk's polarisation across its middle.", "energy_over_the_polar_capacitor_meV_per_formula_unit": {"r²SCAN+rVV10": -12.0, "PBEsol": -31.0, "LDA": -17.0, "RPBE": -75.0, "the_methods_agree_in_sign": "yes", "PBEsol_on_a_finer_k-mesh": -33.0}, "the_same_for_the_bulk_crystals_in_that_plane_meV_per_formula_unit": {"r²SCAN+rVV10": -30.0, "PBEsol": -46.0, "LDA": -37.0, "RPBE": -71.0}, "what_the_two_interfaces_and_the_field_add_to_that_difference_J_per_m2": {"r²SCAN+rVV10": 0.17, "PBEsol": 0.14, "LDA": 0.2, "RPBE": -0.04}}, "the_film": {"outcome": "It stays monoclinic.", "between_the_outermost_cation_planes_A": 18.5, "barriers_at_the_bottom_and_top_eV": {"HSE06's edges on r²SCAN+rVV10's line-up": {"for_electrons": [1.07, 1.07], "for_holes": [4.27, 4.27]}, "r²SCAN+rVV10": {"for_electrons": [0.68, 0.69], "for_holes": [3.56, 3.56]}, "PBEsol": {"for_electrons": [0.5, 0.5], "for_holes": [3.2, 3.2]}, "LDA": {"for_electrons": [0.43, 0.43], "for_holes": [3.22, 3.22]}, "RPBE": {"for_electrons": [0.59, 0.59], "for_holes": [3.23, 3.23]}, "TASK": {"for_electrons": [1.04, 1.04], "for_holes": [3.98, 3.97]}, "PBEsol_on_a_finer_k-mesh": {"for_electrons": [0.47, 0.47], "for_holes": [3.22, 3.22]}}, "upward_field_in_the_film_MV_per_cm": {"r²SCAN+rVV10": 0.0, "PBEsol": 0.0, "LDA": 0.0, "RPBE": 0.0, "TASK": 0.0}, "r²SCAN+rVV10_in_the_middle": {"upward_polarisation_of_its_structure_at_no_field_uC_per_cm2": -0.1, "upward_displacement_field_uC_per_cm2": -0.1, "strain_across_the_film_percent": 1.3}, "r²SCAN+rVV10_cation_planes_from_the_bottom": {"height_A": [0.0, 2.63, 5.29, 7.93, 10.57, 13.22, 15.87, 18.5], "cations'_offset_above_their_layer's_anions_A": [null, 0.0, 0.0, 0.0, 0.0, 0.0, 0.0, null], "that_offset_in_the_bulk_A": [0.0, 0.0, 0.0, 0.0, 0.0, 0.0, 0.0, 0.0], "states_at_the_Fermi_level_per_eV_and_cation": [0.086, 0.0045, 0.00029, 1.8e-05, 1.8e-05, 0.00029, 0.0045, 0.086], "cations'_mean_Bader_charge_e": [2.48, 2.67, 2.67, 2.67, 2.67, 2.67, 2.67, 2.48]}, "r²SCAN+rVV10_interfaces": {"bottom": {"outermost_cations_to_the_electrode's_first_plane_A": 2.62, "that_plane's_buckling_A": 0.13, "outermost_non-metals'_heights_beyond_those_cations_A": {"O": [0.85, 0.99]}, "contacts_from_the_film_to_the_electrode": [{"pair": "O–Si", "per_nm2": 7.5, "shortest_and_mean_A": [1.7, 1.72]}, {"pair": "Zr–Si", "per_nm2": 26.3, "shortest_and_mean_A": [2.97, 3.15]}], "the_film_is_reconstructed_here": "Its atoms under the outermost cations lie up to 0.5 Å from the bulk's sites.", "Bader_charge_of_the_electrode's_nearer_half_e_per_nm2": 2.73, "outermost_non-metals'_mean_Bader_charges_e": {"O": -1.5}, "search": "Of 192 structures relaxed on PET-MAD, no other was distinct and low enough to try in DFT."}, "top": {"outermost_cations_to_the_electrode's_first_plane_A": 2.62, "that_plane's_buckling_A": 0.13, "outermost_non-metals'_heights_beyond_those_cations_A": {"O": [0.85, 0.99]}, "contacts_from_the_film_to_the_electrode": [{"pair": "O–Si", "per_nm2": 7.5, "shortest_and_mean_A": [1.71, 1.72]}, {"pair": "Zr–Si", "per_nm2": 26.3, "shortest_and_mean_A": [2.96, 3.15]}], "the_film_is_reconstructed_here": "Its atoms under the outermost cations lie up to 0.5 Å from the bulk's sites.", "Bader_charge_of_the_electrode's_nearer_half_e_per_nm2": 2.73, "outermost_non-metals'_mean_Bader_charges_e": {"O": -1.5}, "search": "PET-MAD relaxed 192 structures, and DFT tried 2. In J/m² over the chosen one they had 0.00, 0.41 in r²SCAN+rVV10, roughly, and 0.00, 0.29 on PET-MAD."}}, "r²SCAN+rVV10_structure": {"formula": "O32Zr16Si16Co6", "cell_A": [[0.0, 5.059, 0.0], [-5.269, 0.0, 0.0], [-0.039, -0.408, 31.85]], "atoms_x_y_z_A": "Si -3.92 1.39 -5.33; Si -1.29 3.91 -5.32; Si -1.29 1.38 -5.30; Si -3.93 3.92 -5.30; Co -2.58 0.12 -3.88; Co -5.27 2.64 -3.87; Si -3.79 1.52 -2.69; Si -4.02 4.01 -2.65; Si -1.50 3.71 -2.57; Si -1.21 1.29 -2.55; O -3.89 1.46 -0.99; O -1.24 3.80 -0.85; Zr -5.11 0.08 -0.13; Zr -2.46 2.44 0.13; O -3.73 3.94 0.69; O -1.34 0.94 1.09; O -3.99 1.30 1.52; O -1.52 3.34 1.91; Zr -2.84 4.88 2.45; Zr -0.20 2.07 2.81; O -4.23 3.65 3.27; O -1.31 0.52 3.79; O -3.88 0.96 4.12; O -0.96 2.86 4.68; Zr -5.01 4.50 5.09; Zr -2.39 1.64 5.48; O -3.57 3.29 5.87; O -1.27 0.10 6.46; O -3.97 0.57 6.75; O -1.68 2.42 7.38; Zr -2.84 4.09 7.73; Zr -0.20 1.23 8.13; O -4.33 2.91 8.48; O -1.33 4.75 9.12; O -3.89 0.17 9.39; O -0.90 2.01 10.02; Zr -5.02 3.69 10.37; Zr -2.38 0.83 10.77; O -3.55 2.50 11.13; O -1.26 4.35 11.75; O -3.96 4.82 12.04; O -1.66 1.63 12.64; Zr -2.84 3.27 13.02; Zr -0.22 0.42 13.41; O -4.27 2.06 13.82; O -1.34 3.96 14.38; O -3.92 4.40 14.71; O -1.00 1.27 15.23; Zr -5.03 2.85 15.69; Zr -2.39 0.04 16.05; O -3.71 1.58 16.58; O -1.24 3.61 16.98; O -3.90 3.97 17.41; O -1.51 0.97 17.82; Zr -2.78 2.47 18.37; Zr -0.13 4.82 18.63; O -3.99 1.10 19.35; O -1.35 3.44 19.49; Si -4.04 3.60 21.05; Si -3.80 1.14 21.08; Si -1.23 0.86 21.16; Si -1.53 3.30 21.18; Co -5.26 2.25 22.37; Co -2.66 4.76 22.38; Si -1.32 0.97 23.80; Si -3.97 3.51 23.80; Si -3.97 0.98 23.82; Si -1.33 3.50 23.83; Co -2.65 2.24 25.17; Co -0.01 4.77 25.17"}}, "run_times": ["r²SCAN+rVV10 relaxation of the film's bulk crystal in VASP, 2 runs (12 atoms): 608 to 924 s each on 32 vCPUs (AMD EPYC).", "r²SCAN+rVV10, PBEsol, LDA, RPBE, TASK band edges of the film's bulk crystal in VASP, 2 runs (12 atoms): 92 to 101 s each on 32 vCPUs (AMD EPYC).", "HSE06 band edges of the film's bulk crystal in VASP, 2 runs (12 atoms): 2,387 to 3,858 s each on 32 vCPUs (AMD EPYC).", "r²SCAN+rVV10 Berry phases and PBEsol optical permittivity of the film's bulk crystal in VASP (12 atoms): 736 s on 32 vCPUs (AMD EPYC).", "r²SCAN+rVV10 relaxation of an electrode's bulk crystal in VASP (12 atoms): 708 s on 16 vCPUs (AMD EPYC).", "search for an interface's structure with the learned potential PET-MAD, 4 runs (46 atoms): 261 to 345 s each on 32 vCPUs (AMD EPYC).", "first relaxation of a capacitor with the learned potential PET-MAD, 6 runs (58 to 70 atoms): 9 to 24 s each on 8 vCPUs (AMD EPYC, Intel Xeon).", "r²SCAN+rVV10 relaxation of a capacitor in VASP, with steps from PET-MAD, 6 runs (58 to 70 atoms): 555 to 1,204 s each on 32 vCPUs (AMD EPYC, Intel Xeon).", "r²SCAN+rVV10 single point of a capacitor in VASP, with Bader charges by critic2, 2 runs (70 atoms): 428 to 460 s each on 32 vCPUs (AMD EPYC).", "PBEsol, LDA, RPBE single points of a capacitor in VASP, 2 runs (70 atoms): 396 to 400 s each on 32 vCPUs (AMD EPYC).", "PBEsol single point of a capacitor in VASP, 2 runs (70 atoms): 315 to 360 s each on 32 vCPUs (Intel Xeon).", "r²SCAN+rVV10 single point of a capacitor with spin in VASP, 2 runs (70 atoms): 747 to 974 s each on 32 vCPUs (AMD EPYC).", "TASK single point of a capacitor in VASP, 2 runs (70 atoms): 355 to 363 s each on 32 vCPUs (AMD EPYC).", "r²SCAN+rVV10 band edges and Berry phase of a crystal that repeats the film's middle in VASP, 2 runs (12 atoms): 92 to 104 s each on 32 vCPUs (AMD EPYC)."]}